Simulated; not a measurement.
{"material": "amorphous Si₆₁Al₂₉Ti₁₀ oxide", "family": "silicate, aluminate and oxynitride glasses", "design": {"Al": 29, "Mg": 0, "Sr": 0, "La": 0, "Y": 0, "Sc": 0, "Ta": 0, "Ti": 10, "nitrogen": 0}, "nominal_atomic_percent": {"Si": 21.37, "Al": 10.16, "Ti": 3.5, "O": 64.97}, "method": "One small cell of this glass, which a learned potential quenched from the melt. r²SCAN in the DFT code relaxed the atoms without spin, in a cell whose volume the potential had set, and HSE06 was run on the result. A gap lies between a cell's highest filled and lowest empty levels at Γ, so tail and defect states count. The formation energy is from the elements' crystals and O₂ and N₂ molecules, with no correction. The quench is many orders of magnitude faster than any real melt's, and the glass has no hydrogen or pores, so a deposited film may be denser or lighter. This composition may crystallise or unmix when it is really melted.", "check_against_measurements": "None of these values has been checked against measurements.", "atoms_in_the_cell": {"Al": 8, "O": 52, "Si": 17, "Ti": 3}, "shows_crystalline_order": false, "formation_energy_ev_per_atom": -2.962, "r2scan_gap_ev": 4.376, "hse06_gap_ev": 5.751, "relaxation": {"converged": true, "steps": 6, "energy_change_ev": -0.11, "largest_force_left_ev_per_angstrom": 0.042}, "structure_from_the_learned_potential": {"cubic_cell_side_angstrom": 10.49, "positions_angstrom": {"Al": [[7.575, 3.496, 6.37], [0.79, 7.691, 5.214], [9.354, 9.735, 8.996], [5.519, 1.984, 8.622], [8.048, 8.676, 6.978], [5.715, 3.44, 1.031], [0.624, 7.845, 8.373], [4.336, 3.906, 6.197]], "O": [[7.091, 2.678, 8.065], [5.73, 8.272, 2.87], [1.065, 1.554, 3.197], [5.057, 5.72, 3.135], [3.255, 8.603, 9.169], [1.346, 7.078, 6.97], [1.091, 2.268, 0.623], [1.102, 9.371, 4.876], [9.6, 7.264, 5.193], [5.732, 3.064, 2.739], [5.942, 4.742, 6.54], [7.184, 2.088, 5.481], [5.445, 0.271, 8.873], [0.869, 4.409, 6.488], [5.602, 8.3, 10.089], [7.409, 6.995, 6.575], [9.302, 8.844, 10.445], [7.512, 9.275, 8.58], [0.63, 6.757, 9.687], [3.189, 1.05, 5.003], [5.245, 2.751, 10.083], [9.284, 3.012, 7.232], [9.627, 8.51, 7.682], [3.994, 4.206, 1.552], [3.982, 6.147, 10.129], [2.724, 3.798, 9.854], [5.111, 7.006, 7.934], [10.473, 0.049, 1.489], [9.089, 0.939, 8.923], [9.391, 2.538, 1.964], [0.656, 1.746, 5.961], [6.775, 0.308, 3.619], [8.629, 8.946, 2.494], [1.916, 5.679, 1.18], [4.44, 2.297, 7.085], [2.741, 0.952, 9.61], [0.997, 9.583, 8.791], [3.928, 3.761, 4.522], [7.896, 9.932, 5.833], [8.429, 4.776, 5.562], [7.39, 6.593, 3.952], [9.055, 3.457, 9.77], [5.206, 7.094, 5.302], [6.85, 10.254, 0.613], [3.308, 5.151, 6.803], [0.477, 7.867, 1.676], [1.772, 6.3, 4.757], [3.131, 10.412, 7.286], [1.065, 2.541, 8.398], [9.816, 5.527, 1.196], [7.119, 4.458, 0.931], [5.447, 0.139, 5.933]], "Si": [[9.857, 9.046, 1.428], [1.902, 5.653, 6.231], [0.226, 1.606, 1.822], [1.93, 2.38, 9.755], [5.82, 6.958, 3.777], [3.118, 4.99, 0.386], [5.8, 6.413, 6.636], [0.565, 6.494, 0.774], [2.567, 10.046, 8.762], [4.638, 4.155, 3.155], [8.626, 2.418, 8.646], [6.341, 9.69, 9.654], [8.341, 6.31, 5.216], [0.435, 2.955, 6.982], [4.057, 0.813, 6.321], [4.439, 7.485, 9.338], [6.882, 0.542, 5.231]], "Ti": [[8.825, 4.031, 0.99], [1.433, 0.657, 4.729], [6.938, 9.576, 2.335]]}}, "structure_relaxed_by_dft": {"cubic_cell_side_angstrom": 10.49, "positions_angstrom": {"Al": [[7.62, 3.454, 6.362], [0.803, 7.724, 5.2], [9.363, 9.75, 9.01], [5.528, 1.995, 8.619], [8.042, 8.676, 6.996], [5.731, 3.391, 1.059], [0.631, 7.849, 8.386], [4.315, 3.925, 6.201]], "O": [[7.114, 2.662, 8.051], [5.738, 8.241, 2.858], [1.078, 1.555, 3.176], [5.146, 5.658, 3.141], [3.251, 8.62, 9.147], [1.348, 7.102, 6.963], [1.039, 2.26, 0.601], [1.097, 9.403, 4.856], [9.615, 7.26, 5.234], [5.655, 2.972, 2.75], [5.915, 4.747, 6.54], [7.197, 2.074, 5.445], [5.445, 0.286, 8.879], [0.846, 4.43, 6.46], [5.591, 8.303, 10.085], [7.394, 6.994, 6.586], [9.335, 8.812, 10.429], [7.51, 9.305, 8.589], [0.69, 6.769, 9.705], [3.207, 1.071, 4.973], [5.271, 2.782, 10.068], [9.296, 2.983, 7.225], [9.626, 8.515, 7.701], [4.02, 4.23, 1.541], [3.946, 6.165, 10.108], [2.697, 3.811, 9.871], [5.087, 7.024, 7.916], [10.443, 0.036, 1.499], [9.09, 0.953, 8.973], [9.37, 2.52, 1.965], [0.678, 1.75, 5.956], [6.768, 0.292, 3.594], [8.603, 8.917, 2.47], [1.916, 5.682, 1.22], [4.449, 2.299, 7.08], [2.737, 0.968, 9.605], [1.002, 9.597, 8.783], [3.9, 3.803, 4.532], [7.892, 9.91, 5.822], [8.441, 4.776, 5.594], [7.417, 6.589, 3.983], [9.05, 3.485, 9.76], [5.189, 7.078, 5.282], [6.835, 10.261, 0.62], [3.275, 5.154, 6.819], [0.473, 7.868, 1.703], [1.766, 6.314, 4.744], [3.111, 10.42, 7.264], [1.071, 2.559, 8.387], [9.807, 5.558, 1.185], [7.154, 4.385, 1.037], [5.454, 0.139, 5.925]], "Si": [[9.849, 9.029, 1.424], [1.882, 5.676, 6.219], [0.199, 1.593, 1.819], [1.915, 2.389, 9.758], [5.847, 6.93, 3.777], [3.11, 5.003, 0.403], [5.783, 6.413, 6.626], [0.572, 6.502, 0.796], [2.562, 10.067, 8.752], [4.629, 4.129, 3.159], [8.645, 2.425, 8.654], [6.335, 9.697, 9.666], [8.36, 6.312, 5.25], [0.443, 2.967, 6.963], [4.06, 0.813, 6.302], [4.423, 7.499, 9.33], [6.885, 0.521, 5.203]], "Ti": [[8.86, 4.028, 0.997], [1.45, 0.68, 4.705], [6.927, 9.547, 2.327]]}}, "run_times": ["a learned potential's quench at 7 K/ps in LAMMPS, 4 melts to a run, 4 runs (397 to 402 atoms): 4,614 to 5,121 s each on 4 vCPUs (AMD EPYC).", "a learned potential's quench of 6 small cells in LAMMPS (80 atoms): 282 s on 4 vCPUs (AMD EPYC).", "r²SCAN relaxation, 6 runs (77 to 80 atoms): 25 to 66 s each on 16 vCPUs (AMD EPYC, Intel Xeon).", "r²SCAN single point, 6 runs (77 to 80 atoms): 8 to 13 s each on 16 vCPUs (AMD EPYC).", "HSE06 single point, 6 runs (77 to 80 atoms): 17 to 24 s each on 16 vCPUs (AMD EPYC, Intel Xeon)."]}